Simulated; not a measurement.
{"series": "Paramagnetic Ag on a site of a group-IV crystal, at the charge 0, with S = 1/2", "what_changes": "the host or the site, and with them perhaps the atom that holds the spin", "about": "These values are gathered from the members' own records, and the series may have further members that aren't given here. A pair of members is compared in the methods that have both. The methods disagree on it if two put it in opposite orders, each by more than any stated margin, and it's otherwise too close to tell if one is within that margin. Signs are counted likewise. A percentage is null where the mean size is within the margin. Agreement between methods doesn't show that they're right.", "quantities": [{"quantity": "the isotropic hyperfine coupling of ¹⁰⁷Ag, in MHz", "methods_and_checks": ["These are calculated by DFT in VASP, in HSE06, a dielectric-dependent PBE0, r²SCAN and PBEsol, all at HSE06's static structure, with no spin–orbit coupling. Even in the hybrids, a small isotropic part can be off by tens of per cent or more for that reason, as each record's tests on radicals show. Each cell has one k-point. For the same spin density a coupling goes as 1/S. Against measured couplings, HSE06's median error in size was 7% for nuclei other than transition-metal guests' own, which passed our check, and 39% for those, which missed it: d³ and d⁵ ions were too small, and the d⁷ and d⁸ ions of Co, Ni and Cu too large."], "members": [{"member": "Ag_Ge(0) in germanium", "note": "another state is close; its one k-point may be rough"}, {"member": "Ag_Si(0) in SiGe, ordered as zinc blende (the real alloy is random)", "note": "another state is lower; its one k-point may be rough; has opposed spins", "HSE06": 24.9, "DD-PBE0": 13.4, "r²SCAN": 22.3, "PBEsol": 4.59}, {"member": "Ag_Si(0) in silicon", "note": "another state is lower; its one k-point may be rough; has opposed spins; perhaps not the lowest state", "HSE06": 27.5, "DD-PBE0": 18.2, "r²SCAN": 28.2, "PBEsol": 6.96}]}, {"quantity": "the net spin in the space that is nearer to the guest than to any other atom, in electrons", "methods_and_checks": ["These are calculated by DFT in VASP, in HSE06, a dielectric-dependent PBE0, r²SCAN and PBEsol, all at HSE06's static structure, with no spin–orbit coupling. Even in the hybrids, a small isotropic part can be off by tens of per cent or more for that reason, as each record's tests on radicals show. Each cell has one k-point. For the same spin density a coupling goes as 1/S. Against measured couplings, HSE06's median error in size was 7% for nuclei other than transition-metal guests' own, which passed our check, and 39% for those, which missed it: d³ and d⁵ ions were too small, and the d⁷ and d⁸ ions of Co, Ni and Cu too large."], "members": [{"member": "Ag_Ge(0) in germanium", "note": "another state is close; its one k-point may be rough", "HSE06": 0.131, "DD-PBE0": 0.112, "r²SCAN": 0.122, "PBEsol": 0.099}, {"member": "Ag_Si(0) in SiGe, ordered as zinc blende (the real alloy is random)", "note": "another state is lower; its one k-point may be rough; has opposed spins", "HSE06": 0.141, "DD-PBE0": 0.133, "r²SCAN": 0.135, "PBEsol": 0.121}, {"member": "Ag_Si(0) in silicon", "note": "another state is lower; its one k-point may be rough; has opposed spins; perhaps not the lowest state", "HSE06": 0.157, "DD-PBE0": 0.149, "r²SCAN": 0.149, "PBEsol": 0.137}], "agreement": {"margin": 0.02, "all methods": {"on_each_member's_sign": {"agree": 3, "disagree": 0}, "on_each_pair's_order": {"agree": 1, "disagree": 0, "too_close_to_tell": 2}}, "DD-PBE0 against HSE06": {"on_each_member's_sign": {"agree": 3, "disagree": 0}, "on_each_pair's_order": {"agree": 1, "disagree": 0, "too_close_to_tell": 2}, "mean_difference": -0.0117, "mean_absolute_difference_as_percent_of_the_mean_size": 8.2, "mean_absolute_difference_in_changes_between_members_as_percent_of_their_mean_size": null}, "r²SCAN against HSE06": {"on_each_member's_sign": {"agree": 3, "disagree": 0}, "on_each_pair's_order": {"agree": 1, "disagree": 0, "too_close_to_tell": 2}, "mean_difference": -0.00767, "mean_absolute_difference_as_percent_of_the_mean_size": 5.4, "mean_absolute_difference_in_changes_between_members_as_percent_of_their_mean_size": null}, "PBEsol against HSE06": {"on_each_member's_sign": {"agree": 3, "disagree": 0}, "on_each_pair's_order": {"agree": 1, "disagree": 0, "too_close_to_tell": 2}, "mean_difference": -0.024, "mean_absolute_difference_as_percent_of_the_mean_size": 16.8, "mean_absolute_difference_in_changes_between_members_as_percent_of_their_mean_size": null}}}]}